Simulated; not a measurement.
{"series": "W clusters on Rh(111)", "what_changes": "the number of atoms", "about": "These values are gathered from the members' own records, and the series may have further members that aren't given here. A pair of members is compared in the methods that have both. The methods disagree on it if two put it in opposite orders, each by more than any stated margin, and it's otherwise too close to tell if one is within that margin. Signs are counted likewise. A percentage is null where the mean size is within the margin. Agreement between methods doesn't show that they're right.", "quantities": [{"quantity": "binding of the last atom, against a lone adatom, in eV", "methods_and_checks": ["Slab DFT in our DFT code, on the lowest flat and heaped clusters that a search with learned potentials and DFT found. Each semilocal method relaxed those, and any hybrid's or VASP's values are single points. A positive binding is a gain. One that breaks or much stretches a bond of the slab counts as reacted, and is used only where no other was found, or where most clusters react. A cluster is heaped if an atom sits on top of others, or stands over 1.2 Å above one and clearly further from the slab, so an upright one counts. Any other is called flat, and can be tilted, puckered or even three-dimensional. Either may be a saddle. This method missed our own marks against measurements. In r²SCAN+rVV10, dimers' binding on metals had a median error of 47% (0.09 eV; always guessing the measured median gives 34%), too strong in 6 of 14, with the right sign in 10 of 11 changes over 0.1 eV. Lone atoms' binding, nearly all on metals, had a median error of 26% (0.53 eV; always guessing the measured median gives 15%), too strong in 21 of 26, with the right sign in 48 of 62 changes over 0.1 eV. Whether the flat cluster of six is the lower gave the observed wetting in 50 of 59 pairs, and wrongly said 'wets' in 9 and 'does not wet' in 0, while guessing that metals alone are wetted gets 50. No nitride, silica or passivated face was among these. The search can miss a form's lowest cluster, and the slab, its mesh or a sheet's cell can be too small. A search of twice the effort from another seed, on 25 random pairs whose surface mostly stays intact, ended over 0.1 eV lower for 8 of 129 structures and as much higher for 1 (by at most 1.2 eV, or 11% of that one's binding against free atoms). It found 6 forms that the first hadn't, and missed 3. With a denser mesh (and a metal one layer thicker) or a wider sheet, the binding per atom of 12 clusters of four against free atoms moved by at most 0.09 eV (2%). Heaped less flat moved by at most 0.11 eV (10% of its mean size), but for one case whose new search missed the lowest heap, by 2.0 eV."], "members": [{"member": "2 atoms", "note": "Its own record lists doubts.", "PBEsol": -0.23, "r²SCAN+rVV10": -0.19, "RPBE": -0.27}, {"member": "3 atoms", "note": "Its own record lists doubts.", "PBEsol": 1.06, "r²SCAN+rVV10": 1.02, "RPBE": 0.92}, {"member": "4 atoms", "note": "Its own record lists doubts.", "PBEsol": 0.61, "r²SCAN+rVV10": 0.58, "RPBE": 0.45}, {"member": "5 atoms", "note": "A reacted structure lies 1.1 eV lower in PBEsol. Its own record lists doubts.", "PBEsol": 0.71, "r²SCAN+rVV10": 0.73, "RPBE": 0.58}, {"member": "6 atoms", "note": "Its own record lists doubts.", "PBEsol": 0.76, "r²SCAN+rVV10": 0.77, "RPBE": 0.64}], "agreement": {"margin": 0.05, "all methods": {"on_each_member's_sign": {"agree": 5, "disagree": 0}, "on_each_pair's_order": {"agree": 9, "disagree": 0, "too_close_to_tell": 1}}, "r²SCAN+rVV10 against PBEsol": {"on_each_member's_sign": {"agree": 5, "disagree": 0}, "on_each_pair's_order": {"agree": 9, "disagree": 0, "too_close_to_tell": 1}, "mean_difference": 0.0, "mean_absolute_difference_as_percent_of_the_mean_size": 4.2, "mean_absolute_difference_in_changes_between_members_as_percent_of_their_mean_size": 7.7}, "RPBE against PBEsol": {"on_each_member's_sign": {"agree": 5, "disagree": 0}, "on_each_pair's_order": {"agree": 9, "disagree": 0, "too_close_to_tell": 1}, "mean_difference": -0.118, "mean_absolute_difference_as_percent_of_the_mean_size": 17.5, "mean_absolute_difference_in_changes_between_members_as_percent_of_their_mean_size": 9.5}}}, {"quantity": "energy per atom over the bulk metal, in eV", "methods_and_checks": ["Slab DFT in our DFT code, on the lowest flat and heaped clusters that a search with learned potentials and DFT found. Each semilocal method relaxed those, and any hybrid's or VASP's values are single points. A positive binding is a gain. One that breaks or much stretches a bond of the slab counts as reacted, and is used only where no other was found, or where most clusters react. A cluster is heaped if an atom sits on top of others, or stands over 1.2 Å above one and clearly further from the slab, so an upright one counts. Any other is called flat, and can be tilted, puckered or even three-dimensional. Either may be a saddle. This method missed our own marks against measurements. In r²SCAN+rVV10, dimers' binding on metals had a median error of 47% (0.09 eV; always guessing the measured median gives 34%), too strong in 6 of 14, with the right sign in 10 of 11 changes over 0.1 eV. Lone atoms' binding, nearly all on metals, had a median error of 26% (0.53 eV; always guessing the measured median gives 15%), too strong in 21 of 26, with the right sign in 48 of 62 changes over 0.1 eV. Whether the flat cluster of six is the lower gave the observed wetting in 50 of 59 pairs, and wrongly said 'wets' in 9 and 'does not wet' in 0, while guessing that metals alone are wetted gets 50. No nitride, silica or passivated face was among these. The search can miss a form's lowest cluster, and the slab, its mesh or a sheet's cell can be too small. A search of twice the effort from another seed, on 25 random pairs whose surface mostly stays intact, ended over 0.1 eV lower for 8 of 129 structures and as much higher for 1 (by at most 1.2 eV, or 11% of that one's binding against free atoms). It found 6 forms that the first hadn't, and missed 3. With a denser mesh (and a metal one layer thicker) or a wider sheet, the binding per atom of 12 clusters of four against free atoms moved by at most 0.09 eV (2%). Heaped less flat moved by at most 0.11 eV (10% of its mean size), but for one case whose new search missed the lowest heap, by 2.0 eV."], "members": [{"member": "2 atoms", "note": "Its own record lists doubts.", "PBEsol": 1.99, "r²SCAN+rVV10": 2.08, "RPBE": 1.88}, {"member": "3 atoms", "note": "Its own record lists doubts.", "PBEsol": 1.6, "r²SCAN+rVV10": 1.7, "RPBE": 1.53}, {"member": "4 atoms", "note": "Its own record lists doubts.", "PBEsol": 1.52, "r²SCAN+rVV10": 1.63, "RPBE": 1.47}, {"member": "5 atoms", "note": "A reacted structure lies 1.1 eV lower in PBEsol. Its own record lists doubts.", "PBEsol": 1.45, "r²SCAN+rVV10": 1.55, "RPBE": 1.41}, {"member": "6 atoms", "note": "Its own record lists doubts.", "PBEsol": 1.39, "r²SCAN+rVV10": 1.5, "RPBE": 1.36}], "agreement": {"margin": 0.04, "all methods": {"on_each_member's_sign": {"agree": 5, "disagree": 0}, "on_each_pair's_order": {"agree": 10, "disagree": 0}}, "r²SCAN+rVV10 against PBEsol": {"on_each_member's_sign": {"agree": 5, "disagree": 0}, "on_each_pair's_order": {"agree": 10, "disagree": 0}, "mean_difference": 0.102, "mean_absolute_difference_as_percent_of_the_mean_size": 6.4, "mean_absolute_difference_in_changes_between_members_as_percent_of_their_mean_size": 3.7}, "RPBE against PBEsol": {"on_each_member's_sign": {"agree": 5, "disagree": 0}, "on_each_pair's_order": {"agree": 10, "disagree": 0}, "mean_difference": -0.06, "mean_absolute_difference_as_percent_of_the_mean_size": 3.8, "mean_absolute_difference_in_changes_between_members_as_percent_of_their_mean_size": 14.1}}}, {"quantity": "heaped less flat, for the whole cluster (positive if flat is lower), in eV", "methods_and_checks": ["Slab DFT in our DFT code, on the lowest flat and heaped clusters that a search with learned potentials and DFT found. Each semilocal method relaxed those, and any hybrid's or VASP's values are single points. A positive binding is a gain. One that breaks or much stretches a bond of the slab counts as reacted, and is used only where no other was found, or where most clusters react. A cluster is heaped if an atom sits on top of others, or stands over 1.2 Å above one and clearly further from the slab, so an upright one counts. Any other is called flat, and can be tilted, puckered or even three-dimensional. Either may be a saddle. This method missed our own marks against measurements. In r²SCAN+rVV10, dimers' binding on metals had a median error of 47% (0.09 eV; always guessing the measured median gives 34%), too strong in 6 of 14, with the right sign in 10 of 11 changes over 0.1 eV. Lone atoms' binding, nearly all on metals, had a median error of 26% (0.53 eV; always guessing the measured median gives 15%), too strong in 21 of 26, with the right sign in 48 of 62 changes over 0.1 eV. Whether the flat cluster of six is the lower gave the observed wetting in 50 of 59 pairs, and wrongly said 'wets' in 9 and 'does not wet' in 0, while guessing that metals alone are wetted gets 50. No nitride, silica or passivated face was among these. The search can miss a form's lowest cluster, and the slab, its mesh or a sheet's cell can be too small. A search of twice the effort from another seed, on 25 random pairs whose surface mostly stays intact, ended over 0.1 eV lower for 8 of 129 structures and as much higher for 1 (by at most 1.2 eV, or 11% of that one's binding against free atoms). It found 6 forms that the first hadn't, and missed 3. With a denser mesh (and a metal one layer thicker) or a wider sheet, the binding per atom of 12 clusters of four against free atoms moved by at most 0.09 eV (2%). Heaped less flat moved by at most 0.11 eV (10% of its mean size), but for one case whose new search missed the lowest heap, by 2.0 eV."], "members": [{"member": "4 atoms", "note": "Its own record lists doubts.", "PBEsol": 1.08, "r²SCAN+rVV10": 1.0, "RPBE": 0.65}, {"member": "5 atoms", "note": "A reacted structure lies 1.1 eV lower in PBEsol. Its own record lists doubts.", "PBEsol": 0.96, "r²SCAN+rVV10": 0.88, "RPBE": 0.59}, {"member": "6 atoms", "note": "Its own record lists doubts.", "PBEsol": 0.67, "r²SCAN+rVV10": 0.59, "RPBE": 0.35}], "agreement": {"margin": 0.05, "all methods": {"on_each_member's_sign": {"agree": 3, "disagree": 0}, "on_each_pair's_order": {"agree": 3, "disagree": 0}}, "r²SCAN+rVV10 against PBEsol": {"on_each_member's_sign": {"agree": 3, "disagree": 0}, "on_each_pair's_order": {"agree": 3, "disagree": 0}, "mean_difference": -0.08, "mean_absolute_difference_as_percent_of_the_mean_size": 8.9, "mean_absolute_difference_in_changes_between_members_as_percent_of_their_mean_size": 0.0}, "RPBE against PBEsol": {"on_each_member's_sign": {"agree": 3, "disagree": 0}, "on_each_pair's_order": {"agree": 3, "disagree": 0}, "mean_difference": -0.373, "mean_absolute_difference_as_percent_of_the_mean_size": 41.3, "mean_absolute_difference_in_changes_between_members_as_percent_of_their_mean_size": 26.8}}}]}